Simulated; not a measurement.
{"formula": "Ba4TeAt4", "space_group": "C2/m", "property": "plasma frequency and Fermi velocity", "method": {"name": "r²SCAN+rVV10", "program": "The DFT code and BoltzTraP2 26.3.1", "known_error": "In our tests on 28 metals, its plasma frequencies missed the measured ones by 13% in the median and were mostly too high, most of all in the magnets Fe and FeSn, at 1.7 and 2.6 times the measured."}, "notes": ["BoltzTraP2 interpolated the bands from 144 irreducible k-points. The sums over the Fermi surface are at 300 K, without spin–orbit coupling. The plasma frequency is Drude's, unscreened. All electrons are taken to have one mean free path λ, which isn't calculated. Correlations that make electrons heavier are left out.", "The remaining notes are on the crystal's structure and ground state.", "Nearly all the compounds of At from which the hull is built are copies of like elements' compounds, so a missing competing phase is likelier than usual.", "Spin–orbit coupling, left out unless a result names it, is strong in At. In our r²SCAN tests it raised four astatides' formation energies by 0.2 eV per At atom, lowered KAtF₄'s by as much, and narrowed the astatides' gaps by up to 0.9 eV."], "values": {"plasma_frequency_eV": 2.26, "rms_fermi_velocity_1e5_m_per_s": 4.35, "resistivity_times_mean_free_path_1e-16_ohm_m2": 45.0, "lowest_plasma_frequency_eV": 1.41, "highest_plasma_frequency_eV": 2.79, "resistivity_times_mean_free_path_along_best_axis_1e-16_ohm_m2": 30.4, "resistivity_times_mean_free_path_along_worst_axis_1e-16_ohm_m2": 104}, "structure": {"cell": {"a": 16.052, "b": 4.975, "c": 12.116, "beta": 119.52}, "sites": [["Ba", "4i", 0.1895, 0, 0.2946], ["Ba", "4i", 0.3976, 0, 0.084], ["Te", "2a", 0, 0, 0], ["At", "4i", 0.1837, 0, 0.7742], ["At", "4i", 0.4093, 0, 0.5921]], "relaxed_in": "r²SCAN+rVV10", "starting_structure": "a guess, made by putting other elements into another crystal's structure, with its cell estimated from like compounds, by learned potentials and a fit to DFT's volumes"}, "ground_state": {"method": "r²SCAN+rVV10", "program": "dft", "energy_above_hull_meV_per_atom": 21, "magnetic_order": "none"}, "notes_on_the_results": {"notes": ["The plasma frequency is 2.79 eV at 5° from a, 2.36 along b and 1.41 at 5° from the normal to the ab plane, with a root mean square of 2.26. On their own k-mesh, these sums have 0.48 states per eV and atom at the Fermi level.", "The resistivity times λ is 30.4 × 10⁻¹⁶ Ω m² at 4° from a, 41.3 along b and 104 at 4° from the normal to the ab plane, with a harmonic mean of 45.0."]}, "run_times": {"this_property": ["r²SCAN+rVV10 single point with band energies, 3 runs (9 atoms, 108 k-points): from 29 s (bands at 58 k-points) to 79 s (bands at 320 k-points) on 16 vCPUs (Intel Xeon), summing to 2.5 min.", "BoltzTraP2, band interpolation and Boltzmann transport, 2 runs (9 atoms): 2 s (3 bands, 58 irreducible k-points) and 3 s (4 bands, 144 irreducible k-points) on 4 vCPUs (AMD EPYC).", "Together these used 40 vCPU-minutes."]}}